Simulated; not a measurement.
{"material": "I4/mmm Y₂BiO₂(103) on P6₃/mmc BN(0001)", "family": "metals on semiconductors and insulators", "design": {"substrate": "BN", "film": "Y2BiO2", "fit": 1}, "method": "One abrupt interface between two stoichiometric slabs in vacuum, at 0 K, with the film strained to the substrate. Indices are on the axes of each space group's standard setting. Each crystal was relaxed beforehand in r²SCAN+rVV10 in VASP. The learned potential PET-MAD ranked its faces and endings, and with D3 chose the arrangement, and but for magnetic metals and some other magnets set the film's thinning and inner displacements and each slab's far face, which DFT holds as they are. r²SCAN+rVV10 in our DFT code (PAW, 480 eV, dipole correction) relaxed up to 6 Å on each side of the interface, and the same atoms of each slab alone, for up to three pairs of endings. The values are those of the pair with the highest work of separation less the cost of its two cuts, which is the potential's less what the bare slabs gain in DFT. Band edges are those of the unstrained bulk crystals in HSE06, plus any spin–orbit shift from r²SCAN in VASP, lined up by the atoms' potentials in each slab's middle, and followed to the interface along any field there.", "check_against_measurements": {"summary": "The barriers were compared with published measurements on 249 pairs, whatever face was measured and with a pair's two barriers related by its measured gap, and were 0.45 eV off for electrons and 0.53 for holes (root mean square), with the largest misses on wide gaps. Their differences between two substrates under one metal beat predicting none, though for electrons only narrowly without the gaps of over 5 eV, but those between two metals on one substrate didn't: they were 0.44 eV off against 0.38, though 70% of those measured at 0.2 eV or more had the right sign. The works were compared with those of 62 pairs, mostly from liquid drops on ceramics or glass and then raised by 28% (the median by which the solid metals' calculated surface energies exceed their liquids' measured surface tensions), and were 0.76 J/m² too high on average, most of all on nitrides, SiC and diamond, and their differences were worse than predicting none (1.04 against 0.54 J/m²). The dipole is unchecked. Where two metals' barriers were calculated to differ by 0.65 eV or more, the measured difference was typically a third of that, so a ranking of metals is the calculation's, and may not hold in real contacts. The 25 electron barriers that were calculated at 0.6 eV or less, with 1.5 eV or more for holes, were 0.5 eV too low on average. About a fifth of the library was added after this comparison: most of its magnets, ordered alloys and semimetals, every crystal of over 24 atoms, and those with Pr, Nd or a noble gas. Eleven electron barriers with those metals, seven of them Cr's, were then 0.77 eV off, or 0.43 without Cr on BN, which was 2.2 eV too low. Three more were stopped unfinished.", "properties": {"electron barrier": {"bar": "missed, with an error in a change of substrate of 0.63 eV, against a bar of 0.40 and 1.31 for predicting no change", "least_change_taken_as_resolved": "0.65 eV"}, "hole barrier": {"bar": "missed, with an error in a change of substrate of 0.80 eV, against a bar of 0.40 and 1.71 for predicting no change", "least_change_taken_as_resolved": "0.8 eV"}}, "failed": {"a barrier's change between two metals on one substrate": "an error of 0.44 eV, against a bar of 0.40 and 0.38 for predicting no change", "work of separation": "an error in a change of 1.04 J/m², against a bar of 0.45 and 0.54 for predicting no change"}}, "known_limit": "Against measurements of liquid metals on crystals with a gap, this method's works of separation did worse than predicting no change. They are those of ideal, clean faces, and can be many times the measured ones, above all on diamond, SiC and nitrides.", "warnings": ["Nothing tests how far the two crystals would react in time, or whether this interface could be grown. Other faces, endings or oxygen contents can give very different values."], "substrate": {"formula": "BN", "space_group": "P6_3/mmc", "lattice_lengths_A": [2.502, 2.502, 6.471], "face": "(0001)", "cells_in_the_ending": 1, "outer_planes_before_relaxing": "BN, BN at 3.2 Å", "on_the_relaxed_bare_face": "each element's outermost atom lies at a depth of 0.0 Å for B and 0.0 Å for N", "hse06_gap_eV": 5.52, "r2scan_rvv10_gap_without_spin_orbit_coupling_eV": 4.72, "spin_orbit_coupling_included": false, "bare_ionisation_energy_eV": 6.59, "bare_electron_affinity_eV": 1.07}, "film": {"formula": "Y2BiO2", "space_group": "I4/mmm", "lattice_lengths_A": [3.855, 3.855, 13.401], "face": "(103)", "cells_in_the_ending": 1, "outer_planes_before_relaxing": "O, Y₂Bi at 0.7 Å, O at 1.5 Å, O at 2.9 Å", "on_the_relaxed_bare_face": "each element's outermost atom lies at a depth of 0.0 Å for O, 0.6 Å for Y and 1.0 Å for Bi", "note": "The lattice lengths are the unstrained crystal's, and the bare levels the strained film's.", "bare_work_function_eV": 3.28}, "fit": "3 cells of Y₂BiO₂(103) on 18 of BN(0001), with [3-1-1] along [01-10], in 97.6 Å² and 276 atoms; the film is strained by −0.2% and −4.5% in the plane and +2.9% along its normal", "values": {"electron_barrier_eV": 1.85, "hole_barrier_eV": 3.67, "work_of_separation_J_per_m2": 0.35, "shortest_distance_across_A": 2.94, "interface_dipole_eV": 0.36}, "standard_errors": {}, "definitions": {"electron_barrier_eV": "The substrate's conduction edge less the Fermi level.", "hole_barrier_eV": "The Fermi level less the substrate's valence edge.", "work_of_separation_J_per_m2": "The energy to part the interface into two relaxed slabs, with the film still strained.", "shortest_distance_across_A": "The shortest distance between an atom of the substrate and one of the film.", "interface_dipole_eV": "How far joining raises the film's levels against the substrate's, from where a common vacuum level puts them."}, "search": ["the learned potential PET-MAD, with D3's dispersion, relaxed 32 placings, and has a work of separation of 0.33 J/m² for this one", "BN ends, before relaxing and in one cell of its face, in BN, BN at 3.2 Å", "Y₂BiO₂ ends, before relaxing and in one cell of its face, in O, Y₂Bi at 0.7 Å, O at 1.5 Å, O at 2.9 Å"], "other_endings": [], "bonding": "shortest distance across 2.94 Å (O–B, the film's atom first); contacts within 1.17 times their covalent radii and 0.7 Å of both atoms' shortest: none", "structure": {"cell_A": [[-7.507, -4.334, 0.0], [3.753, -10.835, 0.0], [0.0, 0.0, 44.8]], "symbols": "B N B N B N B N B N B N B N B N B N B N B N B N B N B N B N B N B N B N B N B N B N B N B N B N B N B N B N B N B N B N B N B N B N B N B N B N B N B N B N B N B N B N B N B N B N B N B N B N B N B N B N B N B N B N B N B N B N B N B N B N B N B N B N B N B N B N B N B N B N B N B N B N B N B N B N B N B N B N B N B N B N B N B N B N B N B N B N B N B N B N B N B N B N B N B N B N B N B N B N B N B N B N B N B N B N B N B N B N O Y Bi Y O O Y Bi Y O O Y Bi Y O O Y Bi Y O O Y Bi Y O O Y Bi Y O O Y Bi Y O O Y Bi Y O O Y Bi Y O O Y Bi Y O O Y Bi Y O O Y Bi Y O", "substrate_atoms": 216, "positions_from_the_learned_potential_A": [[-2.49, -11.56, 7.26], [-1.23, -12.28, 7.26], [-1.26, -12.29, 10.59], [-2.51, -11.57, 10.59], [-2.5, -11.56, 13.95], [-1.25, -12.28, 13.95], [-1.25, -12.28, 17.19], [-2.5, -11.56, 17.19], [-2.5, -11.56, 20.54], [-1.25, -12.28, 20.54], [-1.26, -12.28, 23.73], [-2.51, -11.56, 23.73], [-3.74, -9.39, 7.26], [-2.49, -10.11, 7.26], [-2.51, -10.12, 10.59], [-3.76, -9.4, 10.59], [-3.75, -9.39, 13.95], [-2.5, -10.11, 13.95], [-2.5, -10.11, 17.19], [-3.75, -9.39, 17.19], [-3.75, -9.39, 20.55], [-2.5, -10.11, 20.54], [-2.51, -10.11, 23.8], [-3.76, -9.39, 23.81], [-4.99, -7.22, 7.26], [-3.74, -7.95, 7.26], [-3.76, -7.96, 10.59], [-5.01, -7.23, 10.59], [-5.0, -7.22, 13.95], [-3.75, -7.95, 13.95], [-3.75, -7.95, 17.19], [-5.0, -7.22, 17.19], [-5.0, -7.22, 20.55], [-3.75, -7.94, 20.55], [-3.76, -7.94, 23.79], [-5.01, -7.22, 23.74], [-6.24, -5.06, 7.26], [-4.99, -5.78, 7.26], [-5.01, -5.79, 10.59], [-6.27, -5.07, 10.59], [-6.26, -5.06, 13.95], [-5.0, -5.78, 13.95], [-5.0, -5.78, 17.19], [-6.26, -5.06, 17.19], [-6.26, -5.05, 20.54], [-5.0, -5.77, 20.55], [-5.02, -5.78, 23.81], [-6.27, -5.06, 23.81], [-1.23, -9.39, 7.26], [0.02, -10.11, 7.26], [-0.01, -10.12, 10.59], [-1.26, -9.4, 10.59], [-1.25, -9.39, 13.95], [-0.0, -10.11, 13.95], [-0.0, -10.11, 17.19], [-1.25, -9.39, 17.19], [-1.25, -9.38, 20.54], [-0.0, -10.11, 20.54], [-0.01, -10.11, 23.85], [-1.26, -9.39, 23.85], [-2.49, -7.22, 7.26], [-1.23, -7.95, 7.26], [-1.26, -7.96, 10.59], [-2.51, -7.23, 10.59], [-2.5, -7.22, 13.95], [-1.25, -7.95, 13.95], [-1.25, -7.95, 17.19], [-2.5, -7.22, 17.19], [-2.5, -7.22, 20.54], [-1.25, -7.94, 20.55], [-1.26, -7.94, 23.84], [-2.51, -7.22, 23.82], [-3.74, -5.06, 7.26], [-2.49, -5.78, 7.26], [-2.51, -5.79, 10.59], [-3.76, -5.07, 10.59], [-3.75, -5.06, 13.95], [-2.5, -5.78, 13.95], [-2.5, -5.78, 17.19], [-3.75, -5.06, 17.19], [-3.75, -5.05, 20.55], [-2.5, -5.78, 20.54], [-2.51, -5.78, 23.87], [-3.77, -5.05, 23.93], [-4.99, -2.89, 7.26], [-3.74, -3.61, 7.26], [-3.76, -3.62, 10.59], [-5.01, -2.9, 10.59], [-5.0, -2.89, 13.95], [-3.75, -3.61, 13.95], [-3.75, -3.61, 17.19], [-5.0, -2.89, 17.19], [-1.25, -13.72, 20.54], [-3.75, -3.61, 20.53], [-3.76, -3.61, 23.82], [-1.26, -13.72, 23.72], [1.27, -9.39, 7.26], [2.52, -10.11, 7.26], [2.49, -10.12, 10.59], [1.24, -9.4, 10.59], [1.25, -9.39, 13.95], [2.5, -10.11, 13.95], [2.5, -10.11, 17.19], [1.25, -9.39, 17.19], [1.25, -9.39, 20.54], [2.5, -10.11, 20.54], [2.49, -10.11, 23.86], [1.24, -9.39, 23.85], [0.02, -7.22, 7.26], [1.27, -7.95, 7.26], [1.24, -7.96, 10.59], [-0.01, -7.23, 10.59], [-0.0, -7.22, 13.95], [1.25, -7.95, 13.95], [1.25, -7.95, 17.19], [-0.0, -7.22, 17.19], [0.0, -7.22, 20.54], [1.25, -7.94, 20.55], [1.24, -7.95, 23.89], [-0.0, -7.22, 23.86], [-1.23, -5.06, 7.26], [0.02, -5.78, 7.26], [-0.01, -5.79, 10.59], [-1.26, -5.07, 10.59], [-1.25, -5.06, 13.95], [-0.0, -5.78, 13.95], [-0.0, -5.78, 17.19], [-1.25, -5.06, 17.19], [-1.25, -5.05, 20.54], [0.0, -5.77, 20.54], [-0.01, -5.78, 23.86], [-1.26, -5.06, 23.85], [-2.49, -2.89, 7.26], [-1.23, -3.61, 7.26], [-1.26, -3.62, 10.59], [-2.51, -2.9, 10.59], [-2.5, -2.89, 13.95], [-1.25, -3.61, 13.95], [-1.25, -3.61, 17.19], [-2.5, -2.89, 17.19], [-2.5, -2.88, 20.52], [-1.25, -3.61, 20.54], [-1.26, -3.61, 23.84], [-2.51, -2.89, 23.83], [0.02, -11.56, 7.26], [-2.49, -1.44, 7.26], [-2.51, -1.45, 10.59], [-0.01, -11.57, 10.59], [-0.0, -11.56, 13.95], [1.25, -12.28, 13.95], [1.25, -12.28, 17.19], [-0.0, -11.56, 17.19], [-0.0, -11.55, 20.53], [1.25, -12.27, 20.54], [1.24, -12.28, 23.84], [-0.01, -11.56, 23.83], [-4.99, -11.56, 7.26], [-3.74, -12.28, 7.26], [-3.76, -12.29, 10.59], [2.49, -7.23, 10.59], [2.5, -7.22, 13.95], [-3.75, -12.28, 13.95], [-3.75, -12.28, 17.19], [2.5, -7.22, 17.19], [-5.0, -11.56, 20.55], [-3.75, -12.28, 20.54], [-3.75, -12.28, 23.82], [2.5, -7.22, 23.92], [1.27, -5.06, 7.26], [-4.99, -10.11, 7.26], [-5.01, -10.12, 10.59], [1.24, -5.07, 10.59], [1.25, -5.06, 13.95], [-5.0, -10.11, 13.95], [-5.0, -10.11, 17.19], [1.25, -5.06, 17.19], [1.25, -5.05, 20.54], [-5.0, -10.11, 20.55], [-5.0, -10.11, 23.85], [1.25, -5.06, 23.84], [0.02, -2.89, 7.26], [-6.24, -7.95, 7.26], [1.24, -3.62, 10.59], [-0.01, -2.9, 10.59], [-0.0, -2.89, 13.95], [-6.26, -7.95, 13.95], [-6.26, -7.95, 17.19], [-0.0, -2.89, 17.19], [0.0, -2.88, 20.54], [-6.25, -7.94, 20.54], [1.24, -3.61, 23.79], [-0.01, -2.89, 23.82], [-1.23, -0.72, 7.26], [0.02, -1.44, 7.26], [-0.01, -1.45, 10.59], [-1.26, -0.73, 10.59], [-1.25, -0.72, 13.95], [-0.0, -1.44, 13.95], [-0.0, -1.44, 17.19], [-1.25, -0.72, 17.19], [2.5, -11.55, 20.54], [0.0, -1.44, 20.55], [-0.01, -1.45, 23.82], [2.49, -11.56, 23.86], [-3.74, -13.72, 7.26], [-6.24, -3.61, 7.26], [-6.27, -3.62, 10.59], [-3.76, -13.73, 10.59], [-3.75, -13.72, 13.95], [-2.5, -14.45, 13.95], [-2.5, -14.45, 17.19], [-3.75, -13.72, 17.19], [-3.75, -13.73, 20.54], [-2.5, -14.44, 20.54], [-6.26, -3.62, 23.79], [-3.76, -13.72, 23.85], [-3.59, -7.16, 37.54], [-3.79, -9.25, 36.9], [0.43, -3.86, 36.41], [-1.73, -6.53, 36.46], [-1.99, -8.64, 35.85], [-1.47, -6.45, 34.31], [-1.66, -8.53, 33.6], [-4.83, -7.5, 33.26], [0.49, -5.8, 33.47], [-0.98, -4.29, 32.79], [0.77, -5.74, 31.27], [-0.67, -4.2, 30.57], [-2.83, -6.76, 30.58], [-4.8, -9.44, 30.46], [-6.22, -7.9, 29.74], [-4.51, -9.35, 28.24], [-5.95, -7.83, 27.58], [-0.71, -5.91, 27.58], [-2.62, -8.71, 27.39], [-4.04, -7.22, 26.67], [-2.34, -10.78, 37.54], [-2.53, -12.87, 36.9], [1.68, -7.47, 36.41], [-0.48, -10.14, 36.46], [-0.73, -12.25, 35.85], [-0.22, -10.06, 34.31], [-0.41, -12.15, 33.6], [-3.58, -11.11, 33.26], [1.74, -9.41, 33.47], [0.27, -7.9, 32.79], [2.0, -9.35, 31.27], [0.54, -7.83, 30.56], [-1.53, -10.46, 30.57], [-3.58, -13.05, 30.44], [-5.02, -11.52, 29.73], [-3.29, -12.96, 28.22], [-4.73, -11.43, 27.58], [0.61, -9.76, 27.68], [-1.39, -12.31, 27.37], [-2.79, -10.78, 26.72], [-4.84, -3.55, 37.54], [-5.04, -5.64, 36.9], [2.93, -11.08, 36.41], [-2.98, -2.92, 36.46], [-3.24, -5.03, 35.85], [-2.72, -2.84, 34.31], [-2.92, -4.92, 33.6], [-6.08, -3.89, 33.26], [-0.76, -2.19, 33.47], [1.52, -11.51, 32.79], [-0.49, -2.11, 31.27], [1.79, -11.44, 30.56], [-4.04, -3.27, 30.58], [-6.07, -5.81, 30.42], [3.73, -10.8, 29.72], [-5.79, -5.73, 28.18], [-7.26, -4.21, 27.57], [-1.77, -2.78, 27.59], [-3.95, -5.11, 27.19], [-5.36, -3.52, 26.66]], "relaxed_positions_A": [[-2.49, -11.56, 7.26], [-1.23, -12.28, 7.26], [-1.26, -12.29, 10.59], [-2.51, -11.57, 10.59], [-2.5, -11.56, 13.95], [-1.25, -12.28, 13.95], [-1.25, -12.28, 17.19], [-2.5, -11.56, 17.19], [-2.51, -11.56, 20.47], [-1.26, -12.28, 20.47], [-1.25, -12.28, 23.66], [-2.5, -11.56, 23.67], [-3.74, -9.39, 7.26], [-2.49, -10.11, 7.26], [-2.51, -10.12, 10.59], [-3.76, -9.4, 10.59], [-3.75, -9.39, 13.95], [-2.5, -10.11, 13.95], [-2.5, -10.11, 17.19], [-3.75, -9.39, 17.19], [-3.76, -9.39, 20.47], [-2.51, -10.12, 20.47], [-2.5, -10.11, 23.75], [-3.75, -9.39, 23.77], [-4.99, -7.22, 7.26], [-3.74, -7.95, 7.26], [-3.76, -7.96, 10.59], [-5.01, -7.23, 10.59], [-5.0, -7.22, 13.95], [-3.75, -7.95, 13.95], [-3.75, -7.95, 17.19], [-5.0, -7.22, 17.19], [-5.01, -7.23, 20.47], [-3.76, -7.95, 20.47], [-3.76, -7.94, 23.75], [-5.01, -7.22, 23.68], [-6.24, -5.06, 7.26], [-4.99, -5.78, 7.26], [-5.01, -5.79, 10.59], [-6.27, -5.07, 10.59], [-6.26, -5.06, 13.95], [-5.0, -5.78, 13.95], [-5.0, -5.78, 17.19], [-6.26, -5.06, 17.19], [-6.26, -5.06, 20.47], [-5.01, -5.78, 20.47], [-5.01, -5.78, 23.75], [-6.26, -5.06, 23.76], [-1.23, -9.39, 7.26], [0.02, -10.11, 7.26], [-0.01, -10.12, 10.59], [-1.26, -9.4, 10.59], [-1.25, -9.39, 13.95], [0.0, -10.11, 13.95], [0.0, -10.11, 17.19], [-1.25, -9.39, 17.19], [-1.26, -9.4, 20.47], [-0.01, -10.12, 20.47], [0.0, -10.11, 23.75], [-1.25, -9.39, 23.75], [-2.49, -7.22, 7.26], [-1.23, -7.95, 7.26], [-1.26, -7.96, 10.59], [-2.51, -7.23, 10.59], [-2.5, -7.22, 13.95], [-1.25, -7.95, 13.95], [-1.25, -7.95, 17.19], [-2.5, -7.22, 17.19], [-2.51, -7.23, 20.48], [-1.26, -7.95, 20.47], [-1.25, -7.94, 23.73], [-2.5, -7.22, 23.73], [-3.74, -5.06, 7.26], [-2.49, -5.78, 7.26], [-2.51, -5.79, 10.59], [-3.76, -5.07, 10.59], [-3.75, -5.06, 13.95], [-2.5, -5.78, 13.95], [-2.5, -5.78, 17.19], [-3.75, -5.06, 17.19], [-3.76, -5.06, 20.47], [-2.51, -5.78, 20.47], [-2.5, -5.78, 23.76], [-3.76, -5.05, 23.82], [-4.99, -2.89, 7.26], [-3.74, -3.61, 7.26], [-3.76, -3.62, 10.59], [-5.01, -2.9, 10.59], [-5.0, -2.89, 13.95], [-3.75, -3.61, 13.95], [-3.75, -3.61, 17.19], [-5.0, -2.89, 17.19], [-1.26, -13.73, 20.47], [-3.76, -3.61, 20.47], [-3.76, -3.6, 23.72], [-1.25, -13.72, 23.65], [1.27, -9.39, 7.26], [2.52, -10.11, 7.26], [2.49, -10.12, 10.59], [1.24, -9.4, 10.59], [1.25, -9.39, 13.95], [2.5, -10.11, 13.95], [2.5, -10.11, 17.19], [1.25, -9.39, 17.19], [1.24, -9.39, 20.48], [2.49, -10.12, 20.47], [2.5, -10.11, 23.75], [1.25, -9.39, 23.72], [0.02, -7.22, 7.26], [1.27, -7.95, 7.26], [1.24, -7.96, 10.59], [-0.01, -7.23, 10.59], [0.0, -7.22, 13.95], [1.25, -7.95, 13.95], [1.25, -7.95, 17.19], [0.0, -7.22, 17.19], [-0.01, -7.22, 20.48], [1.24, -7.95, 20.48], [1.25, -7.95, 23.76], [0.0, -7.22, 23.73], [-1.23, -5.06, 7.26], [0.02, -5.78, 7.26], [-0.01, -5.79, 10.59], [-1.26, -5.07, 10.59], [-1.25, -5.06, 13.95], [0.0, -5.78, 13.95], [0.0, -5.78, 17.19], [-1.25, -5.06, 17.19], [-1.26, -5.06, 20.47], [-0.01, -5.78, 20.47], [-0.0, -5.78, 23.75], [-1.25, -5.06, 23.72], [-2.49, -2.89, 7.26], [-1.23, -3.61, 7.26], [-1.26, -3.62, 10.59], [-2.51, -2.9, 10.59], [-2.5, -2.89, 13.95], [-1.25, -3.61, 13.95], [-1.25, -3.61, 17.19], [-2.5, -2.89, 17.19], [-2.51, -2.89, 20.47], [-1.26, -3.61, 20.47], [-1.26, -3.61, 23.73], [-2.51, -2.89, 23.69], [0.02, -11.56, 7.26], [-2.49, -1.44, 7.26], [-2.51, -1.45, 10.59], [-0.01, -11.57, 10.59], [0.0, -11.56, 13.95], [1.25, -12.28, 13.95], [1.25, -12.28, 17.19], [0.0, -11.56, 17.19], [-0.01, -11.56, 20.47], [1.24, -12.28, 20.46], [1.25, -12.28, 23.72], [-0.0, -11.56, 23.72], [-4.99, -11.56, 7.26], [-3.74, -12.28, 7.26], [-3.76, -12.29, 10.59], [2.49, -7.23, 10.59], [2.5, -7.22, 13.95], [-3.75, -12.28, 13.95], [-3.75, -12.28, 17.19], [2.5, -7.22, 17.19], [-5.01, -11.56, 20.47], [-3.76, -12.28, 20.47], [-3.75, -12.28, 23.76], [2.51, -7.22, 23.83], [1.27, -5.06, 7.26], [-4.99, -10.11, 7.26], [-5.01, -10.12, 10.59], [1.24, -5.07, 10.59], [1.25, -5.06, 13.95], [-5.0, -10.11, 13.95], [-5.0, -10.11, 17.19], [1.25, -5.06, 17.19], [1.24, -5.06, 20.48], [-5.01, -10.12, 20.48], [-5.01, -10.11, 23.78], [1.25, -5.05, 23.75], [0.02, -2.89, 7.26], [-6.24, -7.95, 7.26], [1.24, -3.62, 10.59], [-0.01, -2.9, 10.59], [0.0, -2.89, 13.95], [-6.26, -7.95, 13.95], [-6.26, -7.95, 17.19], [0.0, -2.89, 17.19], [-0.01, -2.89, 20.47], [-6.26, -7.95, 20.47], [1.25, -3.61, 23.7], [-0.0, -2.89, 23.72], [-1.23, -0.72, 7.26], [0.02, -1.44, 7.26], [-0.01, -1.45, 10.59], [-1.26, -0.73, 10.59], [-1.25, -0.72, 13.95], [0.0, -1.44, 13.95], [0.0, -1.44, 17.19], [-1.25, -0.72, 17.19], [2.49, -11.56, 20.47], [-0.01, -1.45, 20.47], [-0.01, -1.44, 23.73], [2.5, -11.56, 23.74], [-3.74, -13.72, 7.26], [-6.24, -3.61, 7.26], [-6.27, -3.62, 10.59], [-3.76, -13.73, 10.59], [-3.75, -13.72, 13.95], [-2.5, -14.45, 13.95], [-2.5, -14.45, 17.19], [-3.75, -13.72, 17.19], [-3.76, -13.73, 20.47], [-2.51, -14.45, 20.47], [-6.25, -3.61, 23.75], [-3.75, -13.72, 23.79], [-3.58, -7.15, 37.46], [-3.78, -9.24, 36.83], [0.43, -3.84, 36.33], [-1.73, -6.52, 36.38], [-1.98, -8.63, 35.77], [-1.46, -6.44, 34.24], [-1.66, -8.52, 33.52], [-4.82, -7.48, 33.18], [0.5, -5.79, 33.39], [-0.98, -4.27, 32.71], [0.73, -5.74, 31.2], [-0.73, -4.22, 30.5], [-2.89, -6.87, 30.65], [-4.85, -9.45, 30.37], [-6.29, -7.92, 29.64], [-4.52, -9.35, 28.13], [-5.98, -7.83, 27.51], [-0.59, -6.15, 27.56], [-2.64, -8.71, 27.25], [-4.06, -7.19, 26.57], [-2.33, -10.76, 37.46], [-2.53, -12.85, 36.83], [1.68, -7.45, 36.33], [-0.48, -10.13, 36.38], [-0.73, -12.24, 35.77], [-0.21, -10.05, 34.24], [-0.41, -12.13, 33.52], [-3.57, -11.1, 33.18], [1.75, -9.4, 33.39], [0.27, -7.89, 32.71], [1.98, -9.35, 31.2], [0.52, -7.84, 30.5], [-1.63, -10.49, 30.65], [-3.6, -13.06, 30.37], [-5.04, -11.53, 29.65], [-3.27, -12.96, 28.14], [-4.73, -11.44, 27.51], [0.67, -9.76, 27.56], [-1.38, -12.32, 27.28], [-2.79, -10.79, 26.6], [-4.83, -3.54, 37.46], [-5.03, -5.63, 36.83], [2.93, -11.07, 36.33], [-2.98, -2.9, 36.38], [-3.23, -5.02, 35.77], [-2.72, -2.83, 34.24], [-2.91, -4.91, 33.52], [-6.07, -3.87, 33.18], [-0.75, -2.18, 33.39], [1.53, -11.5, 32.71], [-0.51, -2.13, 31.2], [1.77, -11.45, 30.5], [-4.13, -3.27, 30.65], [-6.1, -5.84, 30.36], [3.72, -10.81, 29.64], [-5.77, -5.73, 28.12], [-7.24, -4.21, 27.5], [-1.83, -2.57, 27.57], [-3.9, -5.1, 27.19], [-5.32, -3.55, 26.58]], "largest_force_eV_per_A": 0.119}, "run_times": ["structure search with the learned potential PET-MAD and D3 (276 atoms): 838 s on 16 vCPUs (Intel Xeon).", "r²SCAN+rVV10 potentials and edges of a bulk crystal in our DFT code (4 atoms): 3 s on 16 vCPUs (AMD EPYC).", "HSE06 band edges of a bulk crystal in our DFT code (4 atoms): 4 s on 16 vCPUs (AMD EPYC).", "r²SCAN+rVV10 relaxation of a slab in our DFT code, 3 runs (60 to 276 atoms): 87 to 814 s each on 16 vCPUs (AMD EPYC, Intel Xeon).", "r²SCAN+rVV10 single point of a slab in our DFT code (276 atoms): 483 s on 60 vCPUs (Intel Xeon).", "r²SCAN+rVV10 single point of a slab in our DFT code, 2 runs (60 to 216 atoms): 54 to 396 s each on 16 vCPUs (AMD EPYC, Intel Xeon)."]}